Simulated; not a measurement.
{"material": "Fm-3m Rb₂S(110) on Fdd2 Sr₃P₄(010)", "family": "junctions of semiconductors and insulators", "design": {"substrate": "Sr3P4", "film": "Rb2S", "fit": 1}, "method": "One abrupt interface between two stoichiometric slabs in vacuum, at 0 K, with the film strained to the substrate. Indices are on the axes of each space group's standard setting. Each crystal was relaxed beforehand in r²SCAN+rVV10 in VASP. The learned potential PET-MAD ranked its faces and endings, and with D3 chose the arrangement, and but for magnetic metals and some other magnets set the film's thinning and inner displacements and each slab's far face, which DFT holds as they are. r²SCAN+rVV10 in our DFT code (PAW, 480 eV, dipole correction) relaxed up to 6 Å on each side of the interface, and the same atoms of each slab alone, for up to three pairs of endings. The values are those of the pair with the highest work of separation less the cost of its two cuts, which is the potential's less what the bare slabs gain in DFT. Band edges are those of the unstrained bulk crystals in HSE06, plus any spin–orbit shift from r²SCAN in VASP, lined up by the atoms' potentials in each slab's middle, and followed to the interface along any field there.", "check_against_measurements": {"summary": "The valence offsets were compared with published measurements on 103 pairs, whatever face was measured, and the conduction offsets on 40, many of them derived from measured gaps. They were 0.91 and 0.93 eV off (root mean square). Half of the valence offsets were within 0.38 eV, but 19 missed by over 1 eV, and the worst by 3.9 eV. Sorted afterwards, those with a face that is said to be made neutral by a partly filled plane, or with a warning of a field, did no better than predicting no change, and those with a gap of over 6 eV were about 1.2 eV off. The work and the dipole are unchecked. About a fifth of the library was added after this comparison: most of its magnets, ordered alloys and semimetals, every crystal of over 24 atoms, and those with Pr, Nd or a noble gas.", "properties": {"valence offset": {"bar": "missed, with a mean error in a change of 0.92 eV, against a bar of 0.35 and 1.76 for predicting no change", "least_change_taken_as_resolved": "0.95 eV"}, "conduction offset": {"bar": "missed, with a mean error in a change of 0.70 eV, against a bar of 0.35 and 1.42 for predicting no change", "least_change_taken_as_resolved": "0.95 eV"}}}, "known_limit": "Our DFT code often warns that a k-mesh, which is shifted off Γ, lacks the crystal's symmetry. For 107 bulk crystals with that warning, the HSE06 gaps were within 0.1 eV of VASP's. Its effect on the slabs is untested.", "warnings": ["Nothing tests how far the two crystals would react in time, or whether this interface could be grown. Other faces, endings or oxygen contents can give very different values."], "substrate": {"formula": "Sr3P4", "space_group": "Fdd2", "lattice_lengths_A": [14.271, 17.356, 5.837], "face": "(010)", "cells_in_the_ending": 1, "outer_planes_before_relaxing": "SrP, SrP₂ at 1.4 Å, SrP at 2.8 Å", "on_the_relaxed_bare_face": "each element's outermost atom lies at a depth of 0.0 Å for Sr and 0.0 Å for P", "hse06_gap_eV": 1.5, "r2scan_rvv10_gap_without_spin_orbit_coupling_eV": 1.08, "spin_orbit_coupling_included": true, "bare_ionisation_energy_eV": 3.76, "bare_electron_affinity_eV": 2.26}, "film": {"formula": "Rb2S", "space_group": "Fm-3m", "lattice_lengths_A": [7.717, 7.717, 7.717], "face": "(110)", "cells_in_the_ending": 1, "outer_planes_before_relaxing": "Rb₂S, Rb₂S at 2.7 Å", "on_the_relaxed_bare_face": "each element's outermost atom lies at a depth of 0.0 Å for Rb and 0.2 Å for S", "note": "The lattice lengths are the unstrained crystal's, and the bare levels the strained film's.", "hse06_gap_eV": 2.96, "r2scan_rvv10_gap_without_spin_orbit_coupling_eV": 2.27, "spin_orbit_coupling_included": true, "bare_ionisation_energy_eV": 4.04, "bare_electron_affinity_eV": 1.08}, "fit": "3 cells of Rb₂S(110) on 3 of Sr₃P₄(010), with [001] along [101], in 125.0 Å² and 189 atoms; the film is strained by +2.8% and −3.8% in the plane and +0.7% along its normal", "values": {"valence_offset_eV": -1.2, "conduction_offset_eV": 0.26, "work_of_separation_J_per_m2": 0.55, "shortest_distance_across_A": 2.9, "interface_dipole_eV": -0.93, "alignment": "straddling (type I), with the lower conduction edge in Sr₃P₄ and the higher valence edge in Sr₃P₄"}, "standard_errors": {}, "definitions": {"valence_offset_eV": "The film's valence edge less the substrate's.", "conduction_offset_eV": "The film's conduction edge less the substrate's.", "work_of_separation_J_per_m2": "The energy to part the interface into two relaxed slabs, with the film still strained.", "shortest_distance_across_A": "The shortest distance between an atom of the substrate and one of the film.", "interface_dipole_eV": "How far joining raises the film's levels against the substrate's, from where a common vacuum level puts them."}, "search": ["the learned potential PET-MAD, with D3's dispersion, relaxed 32 placings, and has a work of separation of 0.60 J/m² for this one", "Sr₃P₄ ends, before relaxing and in one cell of its face, in SrP, SrP₂ at 1.4 Å, SrP at 2.8 Å", "Rb₂S ends, before relaxing and in one cell of its face, in Rb₂S, Rb₂S at 2.7 Å"], "other_endings": [], "bonding": "shortest distance across 2.90 Å (S–Sr, the film's atom first); contacts within 1.17 times their covalent radii and 0.7 Å of both atoms' shortest: S–Sr 2.4 per nm² at 2.90–2.98 Å, Rb–P 4.0 per nm² at 3.25–3.76 Å, Rb–Sr 0.8 per nm² at 4.18 Å", "structure": {"cell_A": [[2.919, 7.136, 0.0], [-14.593, 7.136, 0.0], [0.0, 0.0, 57.6]], "symbols": "Sr P P Sr P P Sr Sr P P Sr P P Sr Sr P P Sr P P Sr Sr P P Sr P P Sr Sr P P Sr P P Sr Sr P P Sr P P Sr Sr P P Sr P P Sr Sr P P Sr P P Sr Sr P P Sr P P Sr Sr P P Sr P P Sr Sr P P Sr P P Sr Sr P P Sr P P Sr Sr P P Sr P P Sr Sr P P Sr P P Sr Sr P P Sr P P Sr Sr P P Sr P P Sr Sr P P Sr P P Sr Sr P P Sr P P Sr Rb Rb S Rb Rb S Rb Rb S Rb Rb S Rb Rb S Rb Rb S Rb Rb S Rb Rb S Rb Rb S Rb Rb S Rb Rb S Rb Rb S Rb Rb S Rb Rb S Rb Rb S Rb Rb S Rb Rb S Rb Rb S Rb Rb S Rb Rb S Rb Rb S", "substrate_atoms": 126, "positions_from_the_learned_potential_A": [[-8.87, 7.34, 6.96], [-5.95, 8.42, 6.93], [-7.28, 9.61, 8.25], [-4.4, 10.61, 8.43], [-7.27, 11.88, 8.15], [-8.82, 5.84, 9.58], [-11.71, 7.07, 9.69], [-7.28, 10.68, 11.18], [-4.42, 9.38, 11.28], [-5.85, 8.29, 12.59], [-2.94, 7.14, 12.61], [-11.68, 5.98, 12.63], [-7.35, 12.01, 13.95], [-10.21, 10.74, 14.03], [-5.83, 7.17, 15.53], [-8.81, 8.44, 15.62], [-4.39, 9.55, 16.93], [-7.32, 10.7, 16.95], [-10.22, 11.85, 16.97], [-11.73, 5.83, 18.29], [-8.75, 7.1, 18.37], [-4.37, 10.67, 19.87], [-7.35, 9.39, 19.96], [-8.76, 8.29, 21.27], [-5.86, 7.14, 21.29], [-8.76, 5.98, 21.31], [-10.27, 12.01, 22.63], [-7.29, 10.74, 22.71], [-8.75, 7.17, 24.21], [-5.89, 8.44, 24.29], [-7.31, 9.55, 25.61], [-4.4, 10.7, 25.63], [-7.31, 11.85, 25.65], [-8.8, 5.83, 26.94], [-11.64, 7.18, 27.11], [-7.31, 10.66, 28.56], [-4.42, 9.44, 28.66], [-5.79, 8.36, 30.1], [-2.91, 7.01, 29.68], [-11.63, 6.14, 30.0], [-7.28, 12.08, 31.19], [-10.25, 11.24, 31.61], [-0.11, 0.2, 6.96], [-11.78, 8.42, 6.93], [-13.12, 9.61, 8.25], [-10.24, 10.61, 8.43], [1.49, 4.75, 8.15], [-11.74, 12.97, 9.58], [-0.03, 7.07, 9.69], [-13.12, 10.68, 11.18], [-10.26, 9.38, 11.28], [-11.68, 8.29, 12.59], [-8.78, 7.14, 12.61], [-0.01, 5.98, 12.63], [1.4, 4.88, 13.95], [-1.45, 3.6, 14.03], [-11.67, 7.17, 15.53], [-0.06, 1.31, 15.62], [-10.22, 9.55, 16.93], [1.44, 3.57, 16.95], [-1.47, 4.72, 16.97], [-0.06, 5.83, 18.29], [-11.67, 14.24, 18.37], [-10.21, 10.67, 19.87], [-13.19, 9.39, 19.96], [-0.01, 1.15, 21.27], [-11.7, 7.14, 21.29], [-11.68, 13.12, 21.31], [-1.51, 4.88, 22.63], [1.47, 3.6, 22.71], [0.01, 0.03, 24.21], [-11.73, 8.44, 24.29], [-13.14, 9.55, 25.61], [-10.24, 10.7, 25.63], [1.45, 4.72, 25.65], [-11.72, 12.95, 26.96], [0.02, 7.09, 27.05], [1.42, 3.49, 28.59], [-10.3, 9.52, 28.8], [-11.63, 8.39, 30.24], [-8.74, 7.1, 29.72], [-0.06, 5.94, 29.99], [1.28, 4.78, 31.31], [-1.74, 3.48, 31.51], [-3.03, 7.34, 6.96], [-0.11, 8.42, 6.93], [-4.36, 2.48, 8.25], [-1.49, 3.48, 8.43], [-4.35, 4.75, 8.15], [-2.98, 5.84, 9.58], [-5.87, 7.07, 9.69], [-4.36, 3.55, 11.18], [-1.51, 2.25, 11.28], [-0.01, 8.29, 12.59], [2.9, 7.14, 12.61], [-5.85, 5.98, 12.63], [-4.43, 4.88, 13.95], [-7.29, 3.6, 14.03], [0.01, 7.17, 15.53], [-2.97, 8.44, 15.62], [-1.47, 2.42, 16.93], [-4.4, 3.57, 16.95], [-7.31, 4.72, 16.97], [-5.89, 5.83, 18.29], [-2.91, 7.1, 18.37], [-1.45, 3.54, 19.87], [-4.43, 2.26, 19.96], [-2.93, 8.29, 21.27], [-0.02, 7.14, 21.29], [-2.93, 5.98, 21.31], [-7.35, 4.88, 22.63], [-4.37, 3.6, 22.71], [-2.91, 7.17, 24.21], [-0.06, 8.44, 24.29], [-4.39, 2.42, 25.61], [-1.48, 3.57, 25.63], [-4.39, 4.72, 25.65], [-2.96, 5.8, 26.94], [-5.8, 7.14, 27.07], [-4.4, 3.51, 28.58], [-1.53, 2.22, 28.67], [-0.05, 8.22, 29.97], [2.85, 6.99, 29.81], [-5.8, 6.1, 30.0], [-4.4, 5.0, 31.32], [-7.37, 3.82, 31.43], [-9.15, 6.58, 50.67], [-7.76, 10.37, 50.67], [-7.48, 3.72, 50.43], [-5.24, 9.04, 47.82], [-6.8, 5.53, 47.82], [-8.46, 8.47, 47.97], [-9.13, 6.69, 45.12], [-7.77, 10.26, 45.12], [-7.47, 3.72, 45.12], [-5.24, 9.07, 42.37], [-6.8, 5.5, 42.37], [-8.45, 8.47, 42.37], [-9.13, 6.69, 39.62], [-7.77, 10.26, 39.62], [-7.47, 3.72, 39.63], [-5.3, 8.98, 36.96], [-6.81, 5.49, 36.9], [-8.56, 8.29, 36.77], [-9.55, 6.33, 34.14], [-7.67, 9.9, 34.01], [-4.61, 10.65, 34.29], [0.58, 1.82, 50.67], [1.97, 5.61, 50.67], [-12.35, 6.1, 50.43], [-10.1, 11.42, 47.82], [-11.67, 7.9, 47.82], [1.27, 3.72, 47.97], [0.6, 1.93, 45.12], [1.96, 5.5, 45.12], [-12.34, 6.1, 45.12], [-10.1, 11.45, 42.37], [-11.66, 7.88, 42.37], [1.28, 3.72, 42.37], [0.6, 1.93, 39.62], [1.96, 5.5, 39.62], [-12.34, 6.1, 39.63], [-10.15, 11.21, 36.97], [-11.84, 7.73, 36.86], [1.27, 3.7, 36.85], [-13.48, 9.06, 33.82], [1.66, 5.91, 34.32], [-9.8, 12.68, 34.15], [-4.28, 4.2, 50.67], [-2.89, 7.99, 50.67], [-2.62, 1.34, 50.43], [-0.37, 6.67, 47.82], [-1.94, 3.15, 47.82], [-3.59, 6.1, 47.97], [-4.26, 4.31, 45.12], [-2.9, 7.88, 45.12], [-2.61, 1.34, 45.12], [-0.37, 6.69, 42.37], [-1.93, 3.13, 42.37], [-3.58, 6.1, 42.37], [-4.26, 4.31, 39.62], [-2.9, 7.88, 39.62], [-2.61, 1.34, 39.63], [-0.33, 6.85, 36.93], [-1.84, 3.26, 36.91], [-3.49, 6.25, 36.82], [-4.43, 4.26, 34.48], [-2.8, 7.82, 33.81], [-2.21, 1.94, 33.98]], "relaxed_positions_A": [[-8.87, 7.34, 6.96], [-5.95, 8.42, 6.93], [-7.28, 9.61, 8.25], [-4.4, 10.61, 8.43], [-7.27, 11.88, 8.15], [-8.82, 5.84, 9.58], [-11.71, 7.07, 9.69], [-7.28, 10.68, 11.18], [-4.42, 9.38, 11.28], [-5.85, 8.29, 12.59], [-2.94, 7.14, 12.61], [-11.68, 5.98, 12.63], [-7.35, 12.01, 13.95], [-10.21, 10.74, 14.03], [-5.83, 7.17, 15.53], [-8.81, 8.44, 15.62], [-4.39, 9.55, 16.93], [-7.32, 10.7, 16.95], [-10.22, 11.85, 16.97], [-11.73, 5.83, 18.29], [-8.75, 7.1, 18.37], [-4.37, 10.67, 19.87], [-7.35, 9.39, 19.96], [-8.76, 8.29, 21.27], [-5.86, 7.14, 21.29], [-8.76, 5.98, 21.31], [-10.27, 12.01, 22.63], [-7.29, 10.74, 22.71], [-8.75, 7.17, 24.21], [-5.89, 8.44, 24.29], [-7.31, 9.55, 25.61], [-4.4, 10.7, 25.63], [-7.31, 11.85, 25.65], [-8.79, 5.84, 26.93], [-11.64, 7.18, 27.1], [-7.32, 10.67, 28.55], [-4.44, 9.46, 28.69], [-5.83, 8.35, 30.09], [-2.94, 7.03, 29.68], [-11.64, 6.15, 30.01], [-7.28, 12.07, 31.19], [-10.26, 11.26, 31.6], [-0.11, 0.2, 6.96], [-11.78, 8.42, 6.93], [-13.12, 9.61, 8.25], [-10.24, 10.61, 8.43], [1.49, 4.75, 8.15], [-11.74, 12.97, 9.58], [-0.03, 7.07, 9.69], [-13.12, 10.68, 11.18], [-10.26, 9.38, 11.28], [-11.68, 8.29, 12.59], [-8.78, 7.14, 12.61], [-0.01, 5.98, 12.63], [1.4, 4.88, 13.95], [-1.45, 3.6, 14.03], [-11.67, 7.17, 15.53], [-0.06, 1.31, 15.62], [-10.22, 9.55, 16.93], [1.44, 3.57, 16.95], [-1.47, 4.72, 16.97], [-0.06, 5.83, 18.29], [-11.67, 14.24, 18.37], [-10.21, 10.67, 19.87], [-13.19, 9.39, 19.96], [-0.01, 1.15, 21.27], [-11.7, 7.14, 21.29], [-11.68, 13.12, 21.31], [-1.51, 4.88, 22.63], [1.47, 3.6, 22.71], [0.01, 0.03, 24.21], [-11.73, 8.44, 24.29], [-13.14, 9.55, 25.61], [-10.24, 10.7, 25.63], [1.45, 4.72, 25.65], [-11.71, 12.96, 26.95], [0.03, 7.1, 27.05], [1.42, 3.5, 28.59], [-10.31, 9.54, 28.83], [-11.62, 8.4, 30.29], [-8.76, 7.11, 29.71], [-0.07, 5.94, 29.96], [1.27, 4.79, 31.33], [-1.75, 3.48, 31.51], [-3.03, 7.34, 6.96], [-0.11, 8.42, 6.93], [-4.36, 2.48, 8.25], [-1.49, 3.48, 8.43], [-4.35, 4.75, 8.15], [-2.98, 5.84, 9.58], [-5.87, 7.07, 9.69], [-4.36, 3.55, 11.18], [-1.51, 2.25, 11.28], [-0.01, 8.29, 12.59], [2.9, 7.14, 12.61], [-5.85, 5.98, 12.63], [-4.43, 4.88, 13.95], [-7.29, 3.6, 14.03], [0.01, 7.17, 15.53], [-2.97, 8.44, 15.62], [-1.47, 2.42, 16.93], [-4.4, 3.57, 16.95], [-7.31, 4.72, 16.97], [-5.89, 5.83, 18.29], [-2.91, 7.1, 18.37], [-1.45, 3.54, 19.87], [-4.43, 2.26, 19.96], [-2.93, 8.29, 21.27], [-0.02, 7.14, 21.29], [-2.93, 5.98, 21.31], [-7.35, 4.88, 22.63], [-4.37, 3.6, 22.71], [-2.91, 7.17, 24.21], [-0.06, 8.44, 24.29], [-4.39, 2.42, 25.61], [-1.48, 3.57, 25.63], [-4.39, 4.72, 25.65], [-2.95, 5.81, 26.93], [-5.8, 7.14, 27.06], [-4.39, 3.53, 28.57], [-1.54, 2.24, 28.7], [-0.09, 8.21, 29.97], [2.83, 7.0, 29.81], [-5.82, 6.1, 30.0], [-4.41, 5.0, 31.32], [-7.37, 3.83, 31.43], [-9.16, 6.58, 50.67], [-7.77, 10.38, 50.67], [-7.49, 3.72, 50.43], [-5.25, 9.05, 47.82], [-6.81, 5.53, 47.82], [-8.47, 8.48, 47.97], [-9.14, 6.7, 45.12], [-7.78, 10.27, 45.12], [-7.49, 3.72, 45.12], [-5.25, 9.08, 42.37], [-6.81, 5.51, 42.37], [-8.46, 8.48, 42.38], [-9.14, 6.7, 39.63], [-7.78, 10.27, 39.63], [-7.49, 3.72, 39.63], [-5.31, 8.97, 36.95], [-6.83, 5.49, 36.87], [-8.56, 8.29, 36.79], [-9.58, 6.31, 34.14], [-7.67, 9.84, 33.92], [-4.61, 10.64, 34.3], [0.57, 1.83, 50.67], [1.96, 5.62, 50.67], [-12.36, 6.1, 50.43], [-10.12, 11.43, 47.82], [-11.68, 7.91, 47.82], [1.26, 3.73, 47.97], [0.59, 1.94, 45.12], [1.95, 5.51, 45.12], [-12.35, 6.1, 45.12], [-10.11, 11.45, 42.37], [-11.67, 7.89, 42.37], [1.27, 3.72, 42.38], [0.59, 1.94, 39.63], [1.95, 5.51, 39.63], [-12.35, 6.1, 39.63], [-10.15, 11.2, 36.96], [-11.86, 7.72, 36.83], [1.28, 3.71, 36.91], [-13.47, 9.06, 33.77], [1.67, 5.94, 34.34], [-9.79, 12.67, 34.18], [-4.29, 4.21, 50.67], [-2.91, 8.0, 50.67], [-2.63, 1.35, 50.43], [-0.39, 6.67, 47.82], [-1.95, 3.15, 47.82], [-3.6, 6.1, 47.97], [-4.27, 4.32, 45.12], [-2.92, 7.89, 45.12], [-2.62, 1.35, 45.12], [-0.38, 6.7, 42.37], [-1.94, 3.13, 42.37], [-3.59, 6.1, 42.38], [-4.27, 4.32, 39.63], [-2.92, 7.89, 39.63], [-2.62, 1.35, 39.63], [-0.35, 6.86, 36.9], [-1.83, 3.27, 36.9], [-3.51, 6.22, 36.88], [-4.42, 4.26, 34.49], [-2.72, 7.83, 33.78], [-2.21, 1.94, 34.01]], "largest_force_eV_per_A": 0.063}, "run_times": ["structure search with the learned potential PET-MAD and D3 (189 atoms): 241 s on 16 vCPUs (AMD EPYC).", "r²SCAN+rVV10 potentials and edges of a bulk crystal in our DFT code, 2 runs (3 to 14 atoms): 4 to 8 s each on 16 vCPUs (AMD EPYC).", "HSE06 band edges of a bulk crystal in our DFT code, 2 runs (3 to 14 atoms): 5 to 17 s each on 16 vCPUs (AMD EPYC).", "r²SCAN+rVV10 relaxation of a slab in our DFT code, 3 runs (63 to 189 atoms): 35 to 349 s each on 16 vCPUs (Intel Xeon).", "r²SCAN+rVV10 single point of a slab in our DFT code, 3 runs (63 to 189 atoms): 57 to 413 s each on 16 vCPUs (Intel Xeon)."]}